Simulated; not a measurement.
{"material": "P6₃/mmc Pt₂B(0001) on F-43m ZnS(110)", "family": "metals on semiconductors and insulators", "design": {"substrate": "ZnS", "film": "Pt2B", "fit": 1}, "method": "One abrupt interface between two stoichiometric slabs in vacuum, at 0 K, with the film strained to the substrate. Each crystal was relaxed beforehand in r²SCAN+rVV10 in VASP. The learned potential PET-MAD ranked its faces and endings, and with D3 chose the arrangement, and but for a ferromagnet set the film's thinning and inner displacements and each slab's far face, which DFT holds as they are. r²SCAN+rVV10 in our DFT code (PAW, 480 eV, dipole correction) relaxed up to 6 Å on each side of the interface, and the same atoms of each slab alone, for up to three pairs of endings. The values are those of the pair with the highest work of separation less what its two cuts cost in the potential. Band edges are those of the unstrained bulk crystals in HSE06, plus any spin–orbit shift from r²SCAN in VASP, lined up by the atoms' potentials in each slab's middle, and followed to the interface along any field there.", "check_against_measurements": {"summary": "The barriers were compared with published measurements on 249 pairs, whatever face was measured and with a pair's two barriers related by its measured gap, and were 0.45 eV off for electrons and 0.53 for holes (root mean square), with the largest misses on wide gaps. Their differences between two substrates under one metal beat predicting none, though for electrons only narrowly without the gaps of over 5 eV, but those between two metals on one substrate didn't: they were 0.44 eV off against 0.38, though 70% of those measured at 0.2 eV or more had the right sign. The works were compared with those of 62 pairs, mostly from liquid drops on ceramics or glass and then raised by 28% (the median by which the solid metals' calculated surface energies exceed their liquids' measured surface tensions), and were 0.76 J/m² too high on average, most of all on nitrides, SiC and diamond, and their differences were worse than predicting none (1.04 against 0.54 J/m²). The dipole is unchecked. Where two metals' barriers were calculated to differ by 0.65 eV or more, the measured difference was typically a third of that, so a ranking of metals is the calculation's, and may not hold in real contacts. The 25 electron barriers that were calculated at 0.6 eV or less, with 1.5 eV or more for holes, were 0.5 eV too low on average. About a fifth of the library was added after this comparison: most of its magnets, ordered alloys and semimetals, every crystal of over 24 atoms, and those with Pr, Nd or a noble gas. Eleven electron barriers with those metals, seven of them Cr's, were then 0.77 eV off, or 0.43 without Cr on BN, which was 2.2 eV too low. Three more were stopped unfinished.", "properties": {"electron barrier": {"bar": "missed, with an error in a change of substrate of 0.63 eV, against a bar of 0.40 and 1.31 for predicting no change", "least_change_taken_as_resolved": "0.65 eV"}, "hole barrier": {"bar": "missed, with an error in a change of substrate of 0.80 eV, against a bar of 0.40 and 1.71 for predicting no change", "least_change_taken_as_resolved": "0.8 eV"}}, "failed": {"a barrier's change between two metals on one substrate": "an error of 0.44 eV, against a bar of 0.40 and 0.38 for predicting no change", "work of separation": "an error in a change of 1.04 J/m², against a bar of 0.45 and 0.54 for predicting no change"}}, "known_limit": "Against measurements of liquid metals on crystals with a gap, this method's works of separation did worse than predicting no change. They are those of ideal, clean faces, and can be many times the measured ones, above all on diamond, SiC and nitrides. Our DFT code often warns that a k-mesh, which is shifted off Γ, lacks the crystal's symmetry. For 107 bulk crystals with that warning, the HSE06 gaps were within 0.1 eV of VASP's. Its effect on the slabs is untested.", "warnings": ["Nothing tests whether the two crystals would react, or whether this interface could be grown. Other faces, endings or oxygen contents can give very different values."], "substrate": {"formula": "ZnS", "space_group": "F-43m", "lattice_lengths_A": [5.37, 5.37, 5.37], "face": "(110)", "cells_in_the_ending": 1, "outer_planes_before_relaxing": "ZnS, ZnS at 1.9 Å", "hse06_gap_eV": 3.4, "spin_orbit_coupling_included": true, "bare_ionisation_energy_eV": 6.79, "bare_electron_affinity_eV": 3.39}, "film": {"formula": "Pt2B", "space_group": "P6_3/mmc", "lattice_lengths_A": [2.923, 2.923, 10.326], "face": "(0001)", "cells_in_the_ending": 1, "outer_planes_before_relaxing": "Pt, B at 1.4 Å, Pt at 2.8 Å", "bare_work_function_eV": 5.41}, "fit": "11 cells of Pt₂B(0001) on 4 of ZnS(110), with [5-4-10] along [1-10], in 81.6 Å² and 179 atoms; the film is strained by +3.4% and −3.1% in the plane and −0.1% along its normal", "values": {"electron_barrier_eV": 1.58, "hole_barrier_eV": 1.82, "work_of_separation_J_per_m2": 1.5, "shortest_distance_across_A": 2.38, "interface_dipole_eV": 0.44}, "standard_errors": {}, "definitions": {"electron_barrier_eV": "The substrate's conduction edge less the Fermi level.", "hole_barrier_eV": "The Fermi level less the substrate's valence edge.", "work_of_separation_J_per_m2": "The energy to part the interface into two relaxed slabs, with the film still strained.", "shortest_distance_across_A": "The shortest distance between an atom of the substrate and one of the film.", "interface_dipole_eV": "How far joining raises the film's levels against the substrate's, from where a common vacuum level puts them."}, "search": ["the learned potential PET-MAD, with D3's dispersion, relaxed 32 placings, and has a work of separation of 1.33 J/m² for this one", "ZnS ends, before relaxing and in one cell of its face, in ZnS, ZnS at 1.9 Å", "Pt₂B ends, before relaxing and in one cell of its face, in Pt, B at 1.4 Å, Pt at 2.8 Å"], "other_endings": [], "bonding": "shortest distance across 2.38 Å (Pt–S, the film's atom first); contacts within 1.17 times their covalent radii and 0.7 Å of both atoms' shortest: Pt–S 6.1 per nm² at 2.38–2.63 Å, Pt–Zn 9.8 per nm² at 2.46–3.02 Å", "structure": {"cell_A": [[7.595, 0.0, 0.0], [0.0, 10.741, 0.0], [0.0, 0.0, 46.08]], "symbols": "Zn S Zn S Zn S Zn S Zn S Zn S Zn S Zn S Zn S Zn S Zn S Zn S Zn S Zn S Zn S Zn S Zn S Zn S Zn S Zn S Zn S Zn S Zn S Zn S Zn S Zn S Zn S Zn S Zn S Zn S Zn S Zn S Zn S Zn S Zn S Zn S Zn S Zn S Zn S Zn S Pt B Pt Pt B Pt Pt B Pt Pt B Pt Pt B Pt Pt B Pt Pt B Pt Pt B Pt Pt B Pt Pt B Pt Pt B Pt Pt B Pt Pt B Pt Pt B Pt Pt B Pt Pt B Pt Pt B Pt Pt B Pt Pt B Pt Pt B Pt Pt B Pt Pt B Pt Pt B Pt Pt B Pt Pt B Pt Pt B Pt Pt B Pt Pt B Pt Pt B Pt Pt B Pt Pt B Pt Pt B Pt Pt B Pt", "substrate_atoms": 80, "positions_from_the_learned_potential_A": [[1.9, 3.07, 7.35], [3.8, 4.12, 6.79], [0.0, 10.74, 8.73], [1.9, 1.34, 8.83], [1.9, 2.7, 10.73], [0.0, 4.05, 10.68], [3.8, 5.37, 12.6], [1.9, 1.34, 12.6], [1.9, 2.69, 14.5], [3.8, 4.03, 14.5], [0.0, 0.0, 16.4], [1.9, 1.34, 16.4], [1.9, 2.69, 18.3], [0.0, 4.03, 18.3], [7.59, 0.02, 20.18], [1.9, 1.37, 20.22], [1.86, 2.76, 22.09], [7.59, 4.1, 22.17], [7.56, 10.48, 23.96], [1.75, 1.3, 23.88], [1.9, 8.44, 7.35], [3.8, 9.49, 6.79], [0.0, 5.37, 8.73], [1.9, 6.71, 8.83], [1.9, 8.07, 10.73], [0.0, 9.42, 10.68], [3.8, 10.74, 12.6], [1.9, 6.71, 12.6], [1.9, 8.06, 14.5], [3.8, 9.4, 14.5], [0.0, 5.37, 16.4], [1.9, 6.71, 16.4], [1.9, 8.06, 18.3], [0.0, 9.4, 18.3], [7.58, 5.36, 20.2], [1.9, 6.67, 20.17], [1.91, 8.07, 21.99], [7.58, 9.32, 22.0], [0.1, 5.32, 24.12], [1.99, 6.83, 23.93], [5.69, 3.07, 7.35], [7.59, 4.12, 6.79], [3.8, 10.74, 8.73], [5.7, 1.34, 8.83], [5.7, 2.7, 10.73], [3.8, 4.05, 10.68], [0.0, 5.37, 12.6], [5.7, 1.34, 12.6], [5.7, 2.69, 14.5], [0.0, 4.03, 14.5], [3.8, 0.0, 16.4], [5.7, 1.34, 16.4], [5.7, 2.69, 18.3], [3.8, 4.03, 18.3], [3.81, 0.03, 20.17], [5.71, 1.38, 20.23], [5.74, 2.72, 22.14], [3.81, 4.01, 22.12], [3.67, 10.69, 23.86], [5.67, 1.14, 23.84], [5.69, 8.44, 7.35], [7.59, 9.49, 6.79], [3.8, 5.37, 8.73], [5.7, 6.71, 8.83], [5.7, 8.07, 10.73], [3.8, 9.42, 10.68], [0.0, 10.74, 12.6], [5.7, 6.71, 12.6], [5.7, 8.06, 14.5], [0.0, 9.4, 14.5], [3.8, 5.37, 16.4], [5.7, 6.71, 16.4], [5.7, 8.06, 18.3], [3.8, 9.4, 18.3], [3.8, 5.34, 20.2], [5.68, 6.69, 20.2], [5.68, 8.04, 22.08], [3.79, 9.37, 22.01], [3.83, 5.39, 23.92], [5.74, 6.87, 24.09], [3.27, 10.56, 39.29], [2.17, 9.27, 37.96], [3.28, 10.56, 36.51], [2.21, 9.29, 34.15], [3.31, 10.57, 32.76], [2.21, 9.28, 31.38], [3.23, 10.52, 29.06], [2.14, 9.26, 27.63], [3.3, 10.52, 26.33], [5.34, 8.61, 39.29], [4.24, 7.32, 37.96], [5.35, 8.6, 36.51], [4.28, 7.33, 34.15], [5.38, 8.62, 32.76], [4.28, 7.33, 31.38], [5.29, 8.55, 29.01], [4.2, 7.34, 27.57], [5.33, 8.6, 26.19], [0.5, 9.59, 39.29], [7.01, 8.3, 37.96], [0.52, 9.58, 36.51], [7.04, 8.31, 34.15], [0.55, 9.59, 32.76], [7.04, 8.31, 31.38], [0.47, 9.55, 29.04], [6.96, 8.33, 27.64], [0.45, 9.63, 26.3], [4.65, 5.68, 39.29], [3.55, 4.39, 37.96], [4.66, 5.67, 36.51], [3.59, 4.4, 34.15], [4.69, 5.69, 32.76], [3.59, 4.4, 31.38], [4.64, 5.69, 29.05], [3.49, 4.35, 27.67], [4.5, 5.58, 26.33], [7.41, 6.66, 39.29], [6.32, 5.37, 37.96], [7.42, 6.65, 36.51], [6.35, 5.38, 34.15], [7.45, 6.66, 32.76], [6.35, 5.38, 31.38], [7.37, 6.65, 29.07], [6.26, 5.32, 27.66], [7.36, 6.62, 26.35], [2.57, 7.63, 39.29], [1.48, 6.34, 37.96], [2.59, 7.63, 36.51], [1.52, 6.36, 34.15], [2.62, 7.64, 32.76], [1.52, 6.35, 31.38], [2.53, 7.59, 28.94], [1.42, 6.28, 27.62], [2.49, 7.62, 26.18], [3.96, 2.75, 39.29], [2.86, 1.46, 37.96], [3.97, 2.74, 36.51], [2.9, 1.47, 34.15], [4.0, 2.76, 32.76], [2.9, 1.47, 31.38], [3.94, 2.74, 29.08], [2.9, 1.46, 27.67], [3.95, 2.78, 26.29], [6.72, 3.73, 39.29], [5.63, 2.44, 37.96], [6.73, 3.72, 36.51], [5.66, 2.45, 34.15], [6.76, 3.73, 32.76], [5.66, 2.45, 31.38], [6.7, 3.71, 29.04], [5.57, 2.5, 27.65], [6.72, 3.77, 26.23], [1.88, 4.7, 39.29], [0.79, 3.42, 37.96], [1.9, 4.7, 36.51], [0.83, 3.43, 34.15], [1.93, 4.71, 32.76], [0.83, 3.43, 31.38], [1.86, 4.69, 29.03], [0.74, 3.4, 27.6], [1.79, 4.63, 26.22], [6.03, 0.8, 39.29], [4.93, 10.25, 37.96], [6.04, 0.79, 36.51], [4.97, 10.26, 34.15], [6.07, 0.8, 32.76], [4.97, 10.26, 31.38], [5.96, 0.76, 28.92], [4.94, 10.16, 27.6], [6.01, 0.9, 26.19], [1.19, 1.78, 39.29], [0.1, 0.49, 37.96], [1.21, 1.77, 36.51], [0.14, 0.5, 34.15], [1.24, 1.78, 32.76], [0.14, 0.5, 31.38], [1.17, 1.75, 28.92], [0.06, 0.48, 27.64], [1.28, 1.75, 26.17]], "relaxed_positions_A": [[1.9, 3.07, 7.35], [3.8, 4.12, 6.79], [0.0, 10.74, 8.73], [1.9, 1.34, 8.83], [1.9, 2.7, 10.73], [0.0, 4.05, 10.68], [3.8, 5.37, 12.6], [1.9, 1.34, 12.6], [1.9, 2.69, 14.5], [3.8, 4.03, 14.5], [0.0, 0.0, 16.4], [1.9, 1.34, 16.4], [1.9, 2.69, 18.3], [0.0, 4.03, 18.3], [7.59, 0.03, 20.19], [1.9, 1.37, 20.21], [1.86, 2.78, 22.07], [7.57, 4.11, 22.12], [7.59, 10.53, 23.99], [1.78, 1.35, 23.87], [1.9, 8.44, 7.35], [3.8, 9.49, 6.79], [0.0, 5.37, 8.73], [1.9, 6.71, 8.83], [1.9, 8.07, 10.73], [0.0, 9.42, 10.68], [3.8, 10.74, 12.6], [1.9, 6.71, 12.6], [1.9, 8.06, 14.5], [3.8, 9.4, 14.5], [0.0, 5.37, 16.4], [1.9, 6.71, 16.4], [1.9, 8.06, 18.3], [0.0, 9.4, 18.3], [7.58, 5.39, 20.18], [1.9, 6.68, 20.17], [1.91, 8.07, 22.02], [7.61, 9.35, 22.02], [0.19, 5.14, 24.18], [1.98, 6.81, 23.93], [5.69, 3.07, 7.35], [7.59, 4.12, 6.79], [3.8, 10.74, 8.73], [5.7, 1.34, 8.83], [5.7, 2.7, 10.73], [3.8, 4.05, 10.68], [0.0, 5.37, 12.6], [5.7, 1.34, 12.6], [5.7, 2.69, 14.5], [0.0, 4.03, 14.5], [3.8, 0.0, 16.4], [5.7, 1.34, 16.4], [5.7, 2.69, 18.3], [3.8, 4.03, 18.3], [3.81, 0.04, 20.18], [5.71, 1.38, 20.22], [5.73, 2.72, 22.14], [3.82, 4.03, 22.09], [3.67, 10.66, 23.88], [5.66, 1.16, 23.86], [5.69, 8.44, 7.35], [7.59, 9.49, 6.79], [3.8, 5.37, 8.73], [5.7, 6.71, 8.83], [5.7, 8.07, 10.73], [3.8, 9.42, 10.68], [0.0, 10.74, 12.6], [5.7, 6.71, 12.6], [5.7, 8.06, 14.5], [0.0, 9.4, 14.5], [3.8, 5.37, 16.4], [5.7, 6.71, 16.4], [5.7, 8.06, 18.3], [3.8, 9.4, 18.3], [3.81, 5.37, 20.19], [5.69, 6.72, 20.22], [5.71, 8.05, 22.15], [3.8, 9.37, 22.01], [3.73, 5.23, 24.02], [5.72, 6.96, 24.21], [3.28, 10.54, 39.31], [2.19, 9.25, 37.97], [3.29, 10.53, 36.52], [2.22, 9.26, 34.16], [3.32, 10.54, 32.77], [2.22, 9.26, 31.39], [3.24, 10.5, 29.06], [2.13, 9.23, 27.64], [3.3, 10.45, 26.34], [5.35, 8.59, 39.31], [4.26, 7.3, 37.97], [5.36, 8.58, 36.52], [4.29, 7.31, 34.16], [5.39, 8.59, 32.77], [4.29, 7.31, 31.39], [5.28, 8.53, 29.01], [4.17, 7.3, 27.59], [5.33, 8.54, 26.21], [0.52, 9.56, 39.31], [7.02, 8.27, 37.97], [0.53, 9.55, 36.52], [7.06, 8.28, 34.16], [0.56, 9.57, 32.77], [7.05, 8.28, 31.39], [0.48, 9.55, 29.05], [6.97, 8.31, 27.68], [0.44, 9.62, 26.31], [4.66, 5.66, 39.31], [3.57, 4.37, 37.97], [4.67, 5.65, 36.52], [3.6, 4.38, 34.16], [4.7, 5.66, 32.77], [3.6, 4.38, 31.39], [4.62, 5.67, 29.05], [3.48, 4.32, 27.7], [4.47, 5.55, 26.34], [7.42, 6.63, 39.31], [6.33, 5.34, 37.97], [7.43, 6.63, 36.52], [6.36, 5.35, 34.16], [7.46, 6.64, 32.77], [6.36, 5.35, 31.39], [7.36, 6.62, 29.02], [6.24, 5.32, 27.67], [7.31, 6.62, 26.29], [2.59, 7.61, 39.31], [1.49, 6.32, 37.97], [2.6, 7.6, 36.52], [1.53, 6.33, 34.16], [2.63, 7.61, 32.77], [1.53, 6.33, 31.39], [2.5, 7.55, 28.93], [1.39, 6.26, 27.59], [2.48, 7.57, 26.19], [3.97, 2.73, 39.31], [2.88, 1.44, 37.97], [3.98, 2.72, 36.52], [2.91, 1.45, 34.16], [4.01, 2.73, 32.77], [2.91, 1.45, 31.39], [3.94, 2.72, 29.06], [2.91, 1.41, 27.67], [3.97, 2.77, 26.25], [6.73, 3.7, 39.31], [5.64, 2.41, 37.97], [6.74, 3.7, 36.52], [5.67, 2.43, 34.16], [6.77, 3.71, 32.77], [5.67, 2.42, 31.39], [6.69, 3.69, 29.04], [5.59, 2.47, 27.64], [6.74, 3.79, 26.25], [1.9, 4.68, 39.31], [0.8, 3.39, 37.97], [1.91, 4.67, 36.52], [0.84, 3.4, 34.16], [1.94, 4.68, 32.77], [0.84, 3.4, 31.39], [1.84, 4.67, 29.04], [0.74, 3.37, 27.62], [1.8, 4.59, 26.24], [6.04, 0.77, 39.31], [4.95, 10.23, 37.97], [6.05, 0.77, 36.52], [4.98, 10.24, 34.16], [6.08, 0.78, 32.77], [4.98, 10.24, 31.39], [5.97, 0.74, 28.92], [4.92, 10.16, 27.63], [6.01, 0.89, 26.19], [1.21, 1.75, 39.31], [0.11, 0.46, 37.97], [1.22, 1.74, 36.52], [0.15, 0.47, 34.16], [1.25, 1.76, 32.77], [0.15, 0.47, 31.39], [1.19, 1.75, 28.91], [0.07, 0.46, 27.65], [1.32, 1.69, 26.18]], "largest_force_eV_per_A": 0.065}, "run_times": ["structure search with the learned potential PET-MAD and D3 (179 atoms): 173 s on 16 vCPUs (AMD EPYC).", "r²SCAN+rVV10 potentials and edges of a bulk crystal in our DFT code (2 atoms): 4 s on 16 vCPUs (AMD EPYC).", "HSE06 band edges of a bulk crystal in our DFT code (2 atoms): 9 s on 16 vCPUs (Intel Xeon).", "r²SCAN+rVV10 relaxation of a slab in our DFT code, 3 runs (80 to 179 atoms): 24 to 294 s each on 16 vCPUs (AMD EPYC).", "r²SCAN+rVV10 single point of a slab in our DFT code (179 atoms): 194 s on 60 vCPUs (AMD EPYC).", "r²SCAN+rVV10 single point of a slab in our DFT code, 2 runs (80 to 99 atoms): 97 to 103 s each on 16 vCPUs (AMD EPYC, Intel Xeon)."]}